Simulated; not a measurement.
{"property": "nucleation of a metal on a surface: a small cluster, flat against heaped", "metal": "Ir", "atoms": 4, "substrate": "bare α-Al₂O₃(0001)", "series": ["Ir clusters on bare α-Al₂O₃(0001), by the number of atoms", "Clusters of 4 atoms on bare α-Al₂O₃(0001), by the metal", "Clusters of 4 Ir atoms, by the substrate"], "slab": "The slab was cut from the bulk crystal, with 4 Al–O₃–Al layers, of which the lowest is held. Its back is bare and relaxed. Its cell has 140 atoms.", "method": "Plane-wave PAW DFT, with a dipole correction, a 2×2 k-mesh and 0.03 eV of Gaussian smearing, from which the energies are extrapolated to none. r²SCAN+rVV10 (cutoff 570 eV) chose the structures. PBEsol (510 eV) and rev-vdW-DF2 (510 eV) relaxed those again wherever they give a value, with no wider search. All are on r²SCAN+rVV10's lattice. HSE06+D3(BJ) (510 eV) gives single points on r²SCAN+rVV10's structures. In the DFT code each final energy had a search for lower electronic states with collinear spins, which doesn't try every magnetic order. There is no spin–orbit, zero-point or thermal term, and no vibrations were calculated. The free atom is in each method's lowest state, which needn't be the real atom's.", "search": "The learned potentials PET-MAD-S v1.6.0 and PET-OMat-S v1.0.0 (with D3) and a third one relaxed 490 random, grown and altered starts, and any that split or came within 4.3 Å of its periodic image was dropped. r²SCAN+rVV10 at 450 eV on a 1×1 k-mesh shifted off Γ began to relax 21 of their low structures, and went on with 7, of which 4 had the full settings. A potential also chose some of the relaxations' steps, but every structure here ends on DFT's own forces (at most 0.06 eV/Å, or 0.08 in the other relaxed methods).", "definitions": "A cluster is heaped if an atom sits on top of others, or stands over 1.2 Å above one and clearly further from the slab, so an upright one counts. Any other is called flat, and can be tilted, puckered or even three-dimensional. Either may be a saddle. One under which a bond of the slab has parted counts apart, as reacted. Reactions, alloying and defects weren't searched for. But for their difference, the energies are of the lower of flat and heaped, and a positive binding is a gain.", "known_errors": "This method missed our own marks against measurements. In r²SCAN+rVV10, dimers' binding on metals had a median error of 47% (0.09 eV; always guessing the measured median gives 34%), too strong in 6 of 14, with the right sign in 10 of 11 changes over 0.1 eV. Lone atoms' binding, nearly all on metals, had a median error of 26% (0.53 eV; always guessing the measured median gives 15%), too strong in 21 of 26, with the right sign in 48 of 62 changes over 0.1 eV. Whether the flat cluster of six is the lower gave the observed wetting in 50 of 59 pairs, and wrongly said 'wets' in 9 and 'does not wet' in 0, while guessing that metals alone are wetted gets 50. No nitride, silica or passivated face was among these. A search of twice the effort from another seed, on 25 random pairs of this sort, ended over 0.1 eV lower for 8 of 129 structures and as much higher for 1 (by at most 1.2 eV, or 11% of that one's binding against free atoms). It found 6 forms that the first hadn't, and missed 3. With a denser mesh (and a metal one layer thicker) or a wider sheet, the binding per atom of 12 clusters of four against free atoms moved by at most 0.09 eV (2%). Heaped less flat moved by at most 0.11 eV (10% of its mean size), but for one case whose new search missed the lowest heap, by 2.0 eV.", "doubts": ["Some of these results are doubtful; see the notes after them."], "note": "Its flat form's atoms differ in height by 1.3 Å, so that form isn't a level layer.", "energies_eV": {"heaped less flat, for the whole cluster (positive if flat is lower)": {"r²SCAN+rVV10": 0.21, "PBEsol": 0.3, "rev-vdW-DF2": 0.15, "HSE06+D3(BJ)": -0.06}, "binding per atom, against lone adatoms": {"r²SCAN+rVV10": 2.39, "PBEsol": 2.78, "rev-vdW-DF2": 2.5, "HSE06+D3(BJ)": 2.12}, "binding of the last atom, against a lone adatom": {"r²SCAN+rVV10": 3.44, "PBEsol": 4.13, "rev-vdW-DF2": 3.64}, "energy per atom over the bulk metal": {"r²SCAN+rVV10": 2.98, "PBEsol": 3.08, "rev-vdW-DF2": 2.86}, "binding per atom, against free atoms": {"r²SCAN+rVV10": 4.6, "PBEsol": 5.3, "rev-vdW-DF2": 4.84, "HSE06+D3(BJ)": 4.15}, "binding against two clusters, of 2 and 2 atoms": {"r²SCAN+rVV10": 3.23, "PBEsol": 4.04, "rev-vdW-DF2": 3.48, "HSE06+D3(BJ)": 2.85}}, "agreement_on_the_sign": {"heaped less flat, for the whole cluster (positive if flat is lower)": "the methods disagree", "binding per atom, against lone adatoms": "all 4 methods agree"}, "structures_in_r²SCAN+rVV10": {"surface_cell_ang": [[12.58, 0.0], [-6.29, 10.89]], "flat": {"shape": "three-dimensional", "raised_atoms": 0, "distances_between_neighbours_ang": [2.38, 2.39, 2.4, 2.41, 2.83, 3.11], "each_atom's_nearest_in_the_slab_ang": ["Al 2.45", "O 2.21, O 2.23", "Al 2.46", "O 2.16, O 2.35, O 2.39"], "heights_over_the_clean_slab's_highest_atom_but_H_ang": [2.82, 1.64, 2.66, 1.56], "largest_move_of_a_slab_atom_but_H_ang": 0.5, "bader_charge_e": -0.47, "atoms'_Hirshfeld_moments_muB": [0.9, 0.8, 1.1, 1.1], "moment_of_the_cell_muB": 4.0, "highest_filled_and_lowest_empty_level_on_the_mesh_from_the_vacuum_eV": [-4.77, -4.12], "binding_within_the_cluster_lifted_off_and_frozen_eV": 12.54, "binding_of_that_frozen_cluster_to_the_slab_eV": 5.86, "distance_to_its_periodic_image_ang": 9.7, "atoms_from_its_middle_ang": ["Ir -0.22 1.51 0.65", "Ir -1.42 -0.22 -0.53", "Ir 0.28 -1.56 0.49", "Ir 1.36 0.27 -0.61"], "nearest_slab_atoms_ang": ["O 1.34 1.62 -2.30", "O -2.14 -1.38 -2.27", "O -1.43 1.13 -2.32", "O 2.96 -0.36 -2.21", "O 0.51 -0.85 -2.54", "Al -0.23 2.29 -1.67", "Al 0.70 -2.45 -1.76", "Al -3.74 -0.83 -1.78", "Al -1.04 -0.36 -3.33", "Al 1.61 0.15 -3.65", "O -4.03 0.76 -2.33", "Al 4.32 0.68 -2.12"]}, "heaped": {"shape": "three-dimensional", "raised_atoms": 1, "distances_between_neighbours_ang": [2.34, 2.34, 2.45, 2.48, 2.48], "each_atom's_nearest_in_the_slab_ang": ["Al 2.49", "O 2.09, O 2.14, O 2.19", "Al 3.40", "Al 2.44"], "heights_over_the_clean_slab's_highest_atom_but_H_ang": [2.81, 1.35, 2.96, 2.82], "largest_move_of_a_slab_atom_but_H_ang": 0.53, "bader_charge_e": -0.41, "atoms'_Hirshfeld_moments_muB": [0.9, 0.5, 0.4, 0.2], "moment_of_the_cell_muB": 2.0, "highest_filled_and_lowest_empty_level_on_the_mesh_from_the_vacuum_eV": [-4.79, -3.97], "binding_within_the_cluster_lifted_off_and_frozen_eV": 12.4, "binding_of_that_frozen_cluster_to_the_slab_eV": 5.8, "distance_to_its_periodic_image_ang": 9.1, "atoms_from_its_middle_ang": ["Ir -1.66 -1.00 0.32", "Ir -0.44 0.58 -1.14", "Ir 0.67 -0.89 0.48", "Ir 1.43 1.32 0.33"], "nearest_slab_atoms_ang": ["O 0.88 0.32 -2.73", "O -1.62 -0.23 -2.72", "O -0.79 2.15 -2.62", "Al 2.23 1.30 -1.97", "Al -1.44 -1.88 -1.99", "Al -0.51 0.74 -4.01", "O 0.08 -2.39 -2.66"]}}, "states_in_HSE06+D3(BJ)": {"flat": {"moment_of_the_cell_muB": 4.0, "highest_filled_and_lowest_empty_level_on_the_mesh_from_the_vacuum_eV": [-4.97, -3.64]}, "heaped": {"moment_of_the_cell_muB": 2.0, "highest_filled_and_lowest_empty_level_on_the_mesh_from_the_vacuum_eV": [-5.06, -3.48]}, "clean slab": {"band_edges_from_the_vacuum_on_a_3x3_mesh_through_Gamma_eV": [-7.36, -1.19]}, "D3's_part_of_heaped_less_flat_which_can_jump_with_coordination_eV": 0.15}, "lone_adatom": {"binding_against_the_free_atom_eV": {"r²SCAN+rVV10": 2.21, "PBEsol": 2.52, "rev-vdW-DF2": 2.34, "HSE06+D3(BJ)": 2.04}, "in_r²SCAN+rVV10": {"each_atom's_nearest_in_the_slab_ang": ["O 1.99"], "heights_over_the_clean_slab's_highest_atom_but_H_ang": [1.67], "largest_move_of_a_slab_atom_but_H_ang": 0.46, "bader_charge_e": -0.22, "atoms'_Hirshfeld_moments_muB": [0.9], "moment_of_the_cell_muB": 1.0, "highest_filled_and_lowest_empty_level_on_the_mesh_from_the_vacuum_eV": [-4.8, -3.17]}}, "free_atom's_unpaired_electrons": {"r²SCAN+rVV10": 3.0, "PBEsol": 3.0, "rev-vdW-DF2": 3.0, "HSE06+D3(BJ)": 3.0}, "bulk_metal_cohesive_energy_eV": {"r²SCAN+rVV10": 7.58, "PBEsol": 8.38, "rev-vdW-DF2": 7.71}, "clean_slab_in_r²SCAN+rVV10": {"band_edges_from_the_vacuum_on_a_3x3_mesh_through_Gamma_eV": [-6.64, -1.28]}, "other_runs": "Those of the lone adatom, the clean slab and the other references are in this pair's record of two atoms, and each smaller cluster's in its own.", "notes_on_the_results": {"doubts": ["The program questioned the state or energy of the heaped cluster in HSE06+D3(BJ) (unconfirmed_state)."]}, "run_times": ["relaxations with a learned potential, and not DFT, 5 runs (144 atoms): 2 to 22 s each on one shared H100.", "search for a cluster's structures on the learned potential PET-MAD-S v1.6.0 (144 atoms): 1,295 s on 8 vCPUs (AMD EPYC).", "search for a cluster's structures on the learned potential PET-OMat-S v1.0.0 (144 atoms): 1,206 s on 8 vCPUs (AMD EPYC).", "r²SCAN+rVV10 points of a first look at a cluster, in the DFT code, 9 runs (144 atoms): 257 to 485 s each on 8 vCPUs (AMD EPYC, Intel Xeon).", "r²SCAN+rVV10 points of a first look at a cluster (first steps chosen on PET-OMat-S v1.0.0, corrected to them), in the DFT code, 8 runs (144 atoms): 196 to 411 s each on 8 vCPUs (AMD EPYC, Intel Xeon).", "r²SCAN+rVV10 points of a first look at a cluster (first steps chosen on PET-MAD-S v1.6.0, corrected to them), in the DFT code, 4 runs (144 atoms): 210 to 776 s each on 8 vCPUs (AMD EPYC, Intel Xeon).", "r²SCAN+rVV10 points that relax a cluster (first steps chosen on PET-MAD-S v1.6.0, corrected to them), in the DFT code, 2 runs (144 atoms): 72 to 1,032 s each on 8 vCPUs (AMD EPYC, Intel Xeon).", "r²SCAN+rVV10 points that relax a cluster (first steps chosen on PET-OMat-S v1.0.0, corrected to them), in the DFT code, 2 runs (144 atoms): 202 to 798 s each on 8 vCPUs (AMD EPYC).", "r²SCAN+rVV10 points that relax a cluster, in the DFT code, 3 runs (144 atoms): 106 to 237 s each on 8 vCPUs (AMD EPYC, Intel Xeon).", "r²SCAN+rVV10 points that relax a cluster, with the search for lower states (first steps chosen on PET-OMat-S v1.0.0, corrected to them), in the DFT code (144 atoms): 1,511 s on 16 vCPUs (Intel Xeon).", "r²SCAN+rVV10 points that relax a cluster, with the search for lower states, in the DFT code, 2 runs (144 atoms): 1,166 to 2,431 s each on 16 vCPUs (AMD EPYC).", "r²SCAN+rVV10 points that relax a cluster, with the search for lower states (first steps chosen on PET-MAD-S v1.6.0, corrected to them), in the DFT code (144 atoms): 1,211 s on 16 vCPUs (AMD EPYC).", "PBEsol points that relax a cluster, with the search for lower states (first steps chosen on PET-OMat-S v1.0.0, corrected to them), in the DFT code (144 atoms): 1,303 s on 16 vCPUs (AMD EPYC).", "rev-vdW-DF2 points that relax a cluster, with the search for lower states (first steps chosen on PET-OMat-S v1.0.0, corrected to them), in the DFT code (144 atoms): 582 s on 16 vCPUs (AMD EPYC).", "HSE06+D3(BJ) single point of a cluster on its slab, with the search for lower states, in the DFT code, 2 runs (144 atoms): 127 to 283 s each on one H200.", "r²SCAN+rVV10 single points of a cluster lifted off its slab, with the search for lower states, in the DFT code, 2 runs (4 atoms): 365 to 533 s each on 8 vCPUs (AMD EPYC, Intel Xeon).", "PBEsol points that relax a cluster, with the search for lower states, in the DFT code (144 atoms): 1,259 s on 16 vCPUs (Intel Xeon).", "rev-vdW-DF2 points that relax a cluster, with the search for lower states, in the DFT code (144 atoms): 677 s on 16 vCPUs (AMD EPYC)."]}